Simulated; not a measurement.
{"material": "Fm-3m LaN(100) on Fm-3m Rb₂TeCl₆(100)", "family": "junctions of semiconductors and insulators", "design": {"substrate": "Rb2TeCl6", "film": "LaN", "fit": 1}, "method": "One abrupt interface between two stoichiometric slabs in vacuum, at 0 K, with the film strained to the substrate. Indices are on the axes of each space group's standard setting. Each crystal was relaxed beforehand in r²SCAN+rVV10 in VASP. The learned potential PET-MAD ranked its faces and endings, and with D3 chose the arrangement, and but for magnetic metals and some other magnets set the film's thinning and inner displacements and each slab's far face, which DFT holds as they are. r²SCAN+rVV10 in our DFT code (PAW, 480 eV, dipole correction) relaxed up to 6 Å on each side of the interface, and the same atoms of each slab alone, for up to three pairs of endings. The values are those of the pair with the highest work of separation less the cost of its two cuts, which is the potential's less what the bare slabs gain in DFT. Band edges are those of the unstrained bulk crystals in HSE06, plus any spin–orbit shift from r²SCAN in VASP, lined up by the atoms' potentials in each slab's middle, and followed to the interface along any field there.", "check_against_measurements": {"summary": "The valence offsets were compared with published measurements on 103 pairs, whatever face was measured, and the conduction offsets on 40, many of them derived from measured gaps. They were 0.91 and 0.93 eV off (root mean square). Half of the valence offsets were within 0.38 eV, but 19 missed by over 1 eV, and the worst by 3.9 eV. Sorted afterwards, those with a face that is said to be made neutral by a partly filled plane, or with a warning of a field, did no better than predicting no change, and those with a gap of over 6 eV were about 1.2 eV off. The work and the dipole are unchecked. About a fifth of the library was added after this comparison: most of its magnets, ordered alloys and semimetals, every crystal of over 24 atoms, and those with Pr, Nd or a noble gas.", "properties": {"valence offset": {"bar": "missed, with a mean error in a change of 0.92 eV, against a bar of 0.35 and 1.76 for predicting no change", "least_change_taken_as_resolved": "0.95 eV"}, "conduction offset": {"bar": "missed, with a mean error in a change of 0.70 eV, against a bar of 0.35 and 1.42 for predicting no change", "least_change_taken_as_resolved": "0.95 eV"}}}, "known_limit": "Our DFT code often warns that a k-mesh, which is shifted off Γ, lacks the crystal's symmetry. For 107 bulk crystals with that warning, the HSE06 gaps were within 0.1 eV of VASP's. Its effect on the slabs is untested.", "warnings": ["Nothing tests how far the two crystals would react in time, or whether this interface could be grown. Other faces, endings or oxygen contents can give very different values."], "caution": "Some of these results are doubtful; see the notes after them.", "substrate": {"formula": "Rb2TeCl6", "space_group": "Fm-3m", "lattice_lengths_A": [10.144, 10.144, 10.144], "face": "(100)", "cells_in_the_ending": 1, "outer_planes_before_relaxing": "RbCl, TeCl₄ at 2.5 Å (the cut goes through a plane of Rb₂Cl₂, and leaves it partly filled, with RbCl)", "on_the_relaxed_bare_face": "each element's outermost atom lies at a depth of 0.0 Å for Cl, 0.6 Å for Rb and 2.6 Å for Te", "hse06_gap_eV": 3.07, "r2scan_rvv10_gap_without_spin_orbit_coupling_eV": 2.66, "spin_orbit_coupling_included": true, "bare_ionisation_energy_eV": 5.7, "bare_electron_affinity_eV": 2.63}, "film": {"formula": "LaN", "space_group": "Fm-3m", "lattice_lengths_A": [5.29, 5.29, 5.29], "face": "(100)", "cells_in_the_ending": 1, "outer_planes_before_relaxing": "LaN, LaN at 2.6 Å", "on_the_relaxed_bare_face": "each element's outermost atom lies at a depth of 0.0 Å for La and 0.2 Å for N", "note": "The lattice lengths are the unstrained crystal's, and the bare levels the strained film's.", "hse06_gap_eV": 0.64, "r2scan_rvv10_gap_without_spin_orbit_coupling_eV": 0.13, "spin_orbit_coupling_included": true, "bare_ionisation_energy_eV": 2.87, "bare_electron_affinity_eV": 2.23}, "fit": "4 cells of LaN(100) on 1 of Rb₂TeCl₆(100), with [01-1] along [011], in 51.4 Å² and 108 atoms; the film is strained by −4.1% and −4.1% in the plane and +3.1% along its normal", "values": {"valence_offset_eV": 1.92, "conduction_offset_eV": -0.51, "work_of_separation_J_per_m2": 0.25, "shortest_distance_across_A": 3.18, "interface_dipole_eV": -0.9, "alignment": "straddling (type I), with the lower conduction edge in LaN and the higher valence edge in LaN"}, "standard_errors": {}, "definitions": {"valence_offset_eV": "The film's valence edge less the substrate's.", "conduction_offset_eV": "The film's conduction edge less the substrate's.", "work_of_separation_J_per_m2": "The energy to part the interface into two relaxed slabs, with the film still strained.", "shortest_distance_across_A": "The shortest distance between an atom of the substrate and one of the film.", "interface_dipole_eV": "How far joining raises the film's levels against the substrate's, from where a common vacuum level puts them."}, "search": ["the learned potential PET-MAD, with D3's dispersion, relaxed 32 placings, and has a work of separation of 0.42 J/m² for this one", "Rb₂TeCl₆ ends, before relaxing and in one cell of its face, in RbCl, TeCl₄ at 2.5 Å (the cut goes through a plane of Rb₂Cl₂, and leaves it partly filled, with RbCl)", "LaN ends, before relaxing and in one cell of its face, in LaN, LaN at 2.6 Å"], "other_endings": [], "bonding": "shortest distance across 3.18 Å (La–Cl, the film's atom first); contacts within 1.17 times their covalent radii and 0.7 Å of both atoms' shortest: La–Cl 3.9 per nm² at 3.18–3.20 Å", "structure": {"cell_A": [[7.173, 0.0, 0.0], [0.0, 7.173, 0.0], [0.0, 0.0, 60.48]], "symbols": "Cl Rb Te Cl Cl Cl Cl Cl Rb Rb Cl Te Cl Cl Cl Cl Cl Rb Rb Cl Te Cl Cl Cl Cl Cl Rb Rb Cl Te Cl Cl Cl Cl Rb Cl La N La N La N La N La N La N La N La N La N La N La N La N La N La N La N La N La N La N La N La N La N La N La N La N La N La N La N La N La N La N La N La N La N La N La N La N", "substrate_atoms": 36, "positions_from_the_learned_potential_A": [[3.58, 3.59, 7.84], [3.58, 0.0, 8.44], [3.59, 3.59, 10.43], [1.8, 5.4, 10.54], [5.37, 1.77, 10.54], [1.8, 1.77, 10.53], [5.37, 5.4, 10.54], [7.17, 7.17, 13.06], [0.0, 3.58, 13.02], [3.59, 7.17, 13.1], [3.59, 3.58, 12.97], [0.0, -0.0, 15.61], [5.38, 1.8, 15.61], [1.8, 5.38, 15.61], [5.38, 5.38, 15.61], [1.8, 1.8, 15.61], [3.59, 3.59, 18.14], [3.59, -0.0, 18.14], [7.17, 3.59, 18.14], [0.0, -0.0, 18.15], [3.59, 3.59, 20.68], [1.79, 5.38, 20.68], [5.38, 1.79, 20.68], [1.79, 1.79, 20.68], [5.38, 5.38, 20.68], [6.85, 7.16, 23.37], [7.13, 3.58, 23.02], [3.49, 7.17, 23.1], [3.7, 3.58, 23.28], [7.14, 7.17, 25.81], [5.34, 1.79, 26.06], [1.75, 5.38, 25.48], [5.35, 5.38, 26.07], [1.75, 1.79, 25.46], [0.27, 3.57, 27.65], [0.47, 0.0, 28.55], [4.6, 1.75, 52.64], [6.39, 7.12, 52.51], [6.39, 7.13, 50.01], [4.59, 1.75, 50.11], [4.59, 1.75, 47.36], [6.39, 7.13, 47.36], [6.39, 7.13, 44.63], [4.59, 1.75, 44.63], [4.59, 1.75, 41.9], [6.39, 7.13, 41.9], [6.39, 7.13, 39.18], [4.59, 1.75, 39.18], [4.59, 1.75, 36.45], [6.39, 7.13, 36.45], [6.38, 7.13, 33.82], [4.59, 1.78, 33.73], [4.61, 1.73, 31.14], [6.29, 7.12, 31.44], [1.01, 1.75, 52.64], [2.8, 7.12, 52.51], [2.8, 7.13, 50.01], [1.01, 1.75, 50.11], [1.01, 1.75, 47.36], [2.8, 7.13, 47.36], [2.8, 7.13, 44.63], [1.01, 1.75, 44.63], [1.01, 1.75, 41.9], [2.8, 7.13, 41.9], [2.8, 7.13, 39.18], [1.01, 1.75, 39.18], [1.01, 1.75, 36.45], [2.8, 7.13, 36.45], [2.81, 7.13, 33.8], [1.01, 1.75, 33.74], [1.02, 1.72, 31.14], [2.84, 7.12, 31.36], [4.6, 5.34, 52.64], [6.39, 3.54, 52.51], [6.39, 3.54, 50.01], [4.59, 5.34, 50.11], [4.59, 5.34, 47.36], [6.39, 3.54, 47.36], [6.39, 3.54, 44.63], [4.59, 5.34, 44.63], [4.59, 5.34, 41.9], [6.39, 3.54, 41.9], [6.39, 3.54, 39.18], [4.59, 5.34, 39.18], [4.59, 5.34, 36.45], [6.39, 3.54, 36.45], [6.39, 3.54, 33.76], [4.59, 5.31, 33.73], [4.6, 5.35, 31.14], [6.41, 3.54, 31.22], [1.01, 5.34, 52.64], [2.8, 3.54, 52.51], [2.8, 3.54, 50.01], [1.01, 5.34, 50.11], [1.01, 5.34, 47.36], [2.8, 3.54, 47.36], [2.8, 3.54, 44.63], [1.01, 5.34, 44.63], [1.01, 5.34, 41.9], [2.8, 3.54, 41.9], [2.8, 3.54, 39.18], [1.01, 5.34, 39.18], [1.01, 5.34, 36.45], [2.8, 3.54, 36.45], [2.8, 3.54, 33.77], [1.01, 5.34, 33.73], [1.01, 5.38, 31.14], [2.74, 3.53, 31.28]], "relaxed_positions_A": [[3.58, 3.59, 7.84], [3.58, 0.0, 8.44], [3.59, 3.59, 10.43], [1.8, 5.4, 10.54], [5.37, 1.77, 10.54], [1.8, 1.77, 10.53], [5.37, 5.4, 10.54], [7.17, 7.17, 13.06], [0.0, 3.58, 13.02], [3.59, 7.17, 13.1], [3.59, 3.58, 12.97], [0.0, 0.0, 15.61], [5.38, 1.8, 15.61], [1.8, 5.38, 15.61], [5.38, 5.38, 15.61], [1.8, 1.8, 15.61], [3.59, 3.59, 18.14], [3.59, 0.0, 18.14], [7.17, 3.59, 18.14], [0.0, 0.0, 18.15], [3.59, 3.59, 20.68], [1.79, 5.38, 20.68], [5.38, 1.79, 20.68], [1.79, 1.79, 20.68], [5.38, 5.38, 20.68], [6.9, 7.17, 23.21], [7.13, 3.58, 23.13], [3.53, 7.17, 23.19], [3.68, 3.59, 23.22], [7.15, 7.16, 25.77], [5.36, 1.79, 26.01], [1.76, 5.37, 25.48], [5.37, 5.37, 26.02], [1.76, 1.79, 25.48], [0.3, 3.57, 27.72], [0.49, -0.02, 28.54], [4.59, 1.75, 52.82], [6.38, 7.13, 52.69], [6.38, 7.13, 50.19], [4.59, 1.75, 50.29], [4.59, 1.75, 47.54], [6.38, 7.13, 47.54], [6.38, 7.13, 44.81], [4.59, 1.75, 44.81], [4.59, 1.75, 42.09], [6.38, 7.13, 42.09], [6.38, 7.13, 39.36], [4.59, 1.75, 39.36], [4.59, 1.75, 36.63], [6.38, 7.13, 36.63], [6.37, 7.13, 33.86], [4.59, 1.79, 33.71], [4.6, 1.73, 31.16], [6.3, 7.13, 31.49], [1.0, 1.75, 52.82], [2.79, 7.13, 52.69], [2.8, 7.13, 50.19], [1.0, 1.75, 50.29], [1.0, 1.75, 47.54], [2.8, 7.13, 47.54], [2.8, 7.13, 44.81], [1.0, 1.75, 44.81], [1.0, 1.75, 42.09], [2.8, 7.13, 42.09], [2.8, 7.13, 39.36], [1.0, 1.75, 39.36], [1.0, 1.75, 36.63], [2.8, 7.13, 36.63], [2.8, 7.13, 33.85], [1.0, 1.74, 33.74], [1.01, 1.72, 31.16], [2.83, 7.13, 31.43], [4.59, 5.34, 52.82], [6.38, 3.54, 52.69], [6.38, 3.55, 50.19], [4.59, 5.34, 50.29], [4.59, 5.34, 47.54], [6.38, 3.54, 47.54], [6.38, 3.54, 44.81], [4.59, 5.34, 44.81], [4.59, 5.34, 42.09], [6.38, 3.54, 42.09], [6.38, 3.54, 39.36], [4.59, 5.34, 39.36], [4.59, 5.34, 36.63], [6.38, 3.54, 36.63], [6.39, 3.55, 33.81], [4.59, 5.3, 33.72], [4.6, 5.36, 31.16], [6.41, 3.54, 31.3], [1.0, 5.34, 52.82], [2.79, 3.54, 52.69], [2.8, 3.55, 50.19], [1.0, 5.34, 50.29], [1.0, 5.34, 47.54], [2.8, 3.54, 47.54], [2.8, 3.54, 44.81], [1.0, 5.34, 44.81], [1.0, 5.34, 42.09], [2.8, 3.54, 42.09], [2.8, 3.54, 39.36], [1.0, 5.34, 39.36], [1.0, 5.34, 36.63], [2.8, 3.54, 36.63], [2.79, 3.54, 33.81], [1.01, 5.35, 33.73], [1.01, 5.38, 31.16], [2.74, 3.54, 31.33]], "largest_force_eV_per_A": 0.071}, "notes_on_the_results": {"warnings": ["Rb₂TeCl₆'s bare levels, and so the dipole, are those of its partly filled plane, and may be far from a real surface's. So may the line-up, where the crystals hardly bond.", "Alone, the slab of LaN has states deep in its gap, as a face that isn't fully reconstructed does. Its bare levels, the dipole and the work may therefore be far from a real surface's, and so may the line-up where the crystals hardly bond.", "The joined cell has next to no gap in r²SCAN, so the offsets depend on how the states there are filled."]}, "run_times": ["structure search with the learned potential PET-MAD and D3 (108 atoms): 150 s on 16 vCPUs (AMD EPYC).", "r²SCAN+rVV10 potentials and edges of a bulk crystal in our DFT code, 2 runs (2 to 9 atoms): 3 to 5 s each on 16 vCPUs (AMD EPYC).", "HSE06 band edges of a bulk crystal in our DFT code, 2 runs (2 to 9 atoms): 4 to 7 s each on 16 vCPUs (AMD EPYC).", "r²SCAN+rVV10 relaxation of a slab in our DFT code, 3 runs (36 to 108 atoms): 34 to 333 s each on 16 vCPUs (Intel Xeon).", "r²SCAN+rVV10 single point of a slab in our DFT code, 3 runs (36 to 108 atoms): 71 to 274 s each on 16 vCPUs (AMD EPYC, Intel Xeon)."]}